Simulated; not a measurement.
{"material": "amorphous Ge₃₇Sb₆Si₆Se₃₆.₇Te₁₄.₃", "family": "chalcogenide glasses", "design": {"Ge": 37, "As": 0, "Sb": 6, "Si": 6, "Ga": 0, "chalcogens": {"Se": 72, "Te": 28}}, "nominal_atomic_percent": {"Ge": 37, "Sb": 6, "Si": 6, "Se": 36.72, "Te": 14.28}, "method": "One small cell of this glass, which a learned potential quenched from the melt. r²SCAN-D3 in the DFT code relaxed the atoms without spin, in a cell whose volume the potential had set, and HSE06 was run on the result. A gap lies between a cell's highest filled and lowest empty levels at Γ. The gap without tail states leaves about four orbitals per hundred atoms out of each band. The formation energy is from the elements' crystals, with no correction. The quench is many orders of magnitude faster than any real melt's, and the glass has no hydrogen or pores, so a deposited film may be denser or lighter. This composition may crystallise or unmix when it is really melted. In tests r²SCAN-D3 lowered the potential's resting cells by 20 to 75 meV/atom, so the potential's structures are approximate.", "check_against_measurements": "None of these values has been checked against measurements.", "atoms_in_the_cell": {"Ge": 29, "Sb": 6, "Se": 29, "Si": 5, "Te": 11}, "shows_crystalline_order": false, "formation_energy_ev_per_atom": -0.1, "r2scan_gap_ev": 0.529, "r2scan_gap_without_tail_states_ev": 1.259, "hse06_gap_ev": 0.795, "hse06_gap_without_tail_states_ev": 1.582, "relaxation": {"converged": true, "steps": 12, "energy_change_ev": -1.767, "largest_force_left_ev_per_angstrom": 0.065}, "structure_from_the_learned_potential": {"cubic_cell_side_angstrom": 13.278, "positions_angstrom": {"Ge": [[12.982, 4.142, 8.933], [9.769, 10.881, 2.607], [7.882, 3.206, 11.839], [3.828, 6.659, 4.476], [0.364, 7.558, 5.825], [3.067, 0.481, 6.687], [10.374, 11.556, 0.165], [6.946, 13.217, 11.094], [7.772, 5.446, 4.184], [12.201, 10.335, 8.41], [10.3, 8.629, 3.663], [6.551, 9.094, 3.978], [5.305, 1.447, 6.128], [4.542, 5.457, 12.499], [2.894, 3.227, 7.089], [4.229, 2.985, 12.488], [2.291, 8.977, 6.554], [4.175, 3.002, 3.193], [3.033, 1.982, 1.237], [0.385, 7.268, 10.045], [9.205, 6.681, 2.566], [5.966, 10.166, 7.732], [5.508, 6.446, 1.301], [8.544, 8.881, 10.246], [5.451, 5.116, 3.407], [3.077, 11.18, 11.368], [9.535, 8.403, 6.133], [5.889, 12.449, 8.854], [1.529, 5.711, 4.542]], "Sb": [[6.296, 10.049, 0.064], [2.891, 12.683, 2.276], [5.758, 5.837, 10.074], [11.245, 0.833, 12.879], [2.972, 11.363, 5.223], [12.985, 8.683, 3.45]], "Se": [[8.803, 3.312, 4.268], [9.263, 12.4, 4.483], [10.522, 5.013, 1.405], [3.607, 13.168, 8.959], [7.692, 7.346, 0.78], [10.015, 1.236, 1.823], [2.231, 6.232, 12.333], [7.134, 3.383, 0.873], [2.129, 3.244, 4.649], [7.296, 10.948, 2.368], [0.323, 1.858, 8.632], [5.596, 1.16, 3.778], [2.193, 9.657, 13.159], [1.082, 12.667, 11.586], [5.282, 3.792, 6.667], [11.882, 9.937, 12.501], [5.608, 11.056, 5.297], [11.061, 4.1, 7.542], [8.435, 10.945, 11.922], [5.91, 2.397, 10.694], [12.328, 4.547, 11.206], [9.367, 1.463, 11.112], [0.399, 6.312, 2.522], [12.248, 1.537, 5.005], [2.416, 2.807, 10.9], [7.105, 0.583, 7.353], [1.44, 5.653, 8.409], [10.424, 0.297, 7.763], [4.226, 7.545, 6.674]], "Si": [[11.094, 12.955, 5.663], [9.142, 3.313, 2.006], [0.462, 11.101, 13.09], [11.834, 1.984, 7.194], [1.133, 4.209, 12.139]], "Te": [[7.831, 6.442, 6.572], [5.76, 8.676, 10.333], [4.959, 12.62, 12.96], [1.596, 9.609, 9.037], [12.791, 11.117, 5.839], [4.163, 8.537, 2.569], [0.663, 3.085, 1.083], [0.088, 12.206, 2.065], [8.464, 5.442, 10.695], [8.674, 10.332, 7.859], [11.655, 7.689, 7.728]]}}, "structure_relaxed_by_dft": {"cubic_cell_side_angstrom": 13.278, "positions_angstrom": {"Ge": [[12.892, 4.046, 9.127], [9.684, 11.049, 2.664], [8.184, 3.193, 12.025], [3.715, 6.732, 4.452], [0.306, 7.516, 5.784], [3.269, 0.745, 6.738], [10.3, 11.803, 0.124], [7.142, 13.043, 11.059], [7.698, 5.308, 4.26], [12.089, 10.146, 8.363], [10.12, 8.647, 3.588], [6.459, 9.471, 3.807], [5.489, 1.588, 6.152], [4.563, 5.501, 12.563], [2.675, 3.264, 6.928], [4.358, 2.992, 12.484], [2.202, 9.032, 6.495], [4.282, 3.065, 3.165], [3.335, 1.915, 1.228], [0.522, 7.176, 10.37], [9.05, 6.611, 2.641], [5.703, 10.361, 7.451], [5.423, 6.523, 1.422], [7.959, 8.578, 9.842], [5.373, 5.218, 3.533], [2.993, 11.186, 10.934], [9.405, 8.268, 5.996], [6.135, 12.565, 8.727], [1.431, 5.716, 4.349]], "Sb": [[6.198, 9.927, 12.986], [3.212, 12.65, 2.303], [5.726, 5.68, 10.153], [11.766, 0.907, 13.181], [2.832, 11.868, 5.145], [12.828, 8.638, 3.468]], "Se": [[8.798, 3.232, 4.449], [9.03, 12.279, 4.757], [10.56, 5.003, 1.682], [3.839, 0.11, 8.958], [7.598, 7.296, 0.842], [10.473, 1.223, 2.144], [2.258, 6.304, 12.281], [7.37, 3.046, 1.016], [2.091, 3.225, 4.391], [7.258, 11.098, 2.053], [0.301, 1.802, 8.815], [5.774, 1.343, 3.777], [2.247, 9.622, 12.837], [0.905, 12.549, 11.297], [5.069, 3.91, 6.627], [11.837, 9.97, 12.864], [5.486, 11.444, 5.165], [10.893, 3.918, 7.862], [8.285, 10.444, 11.493], [6.13, 2.37, 10.917], [12.452, 4.439, 11.439], [9.833, 1.64, 11.368], [0.542, 6.508, 2.27], [11.958, 1.488, 5.275], [2.684, 2.903, 10.75], [7.337, 0.951, 7.439], [1.178, 5.697, 8.5], [10.524, 13.233, 8.108], [4.106, 7.498, 6.637]], "Si": [[10.929, 12.8, 5.88], [9.328, 3.17, 2.229], [0.547, 11.076, 12.977], [11.713, 1.809, 7.514], [1.359, 4.172, 12.095]], "Te": [[7.696, 6.382, 6.575], [5.255, 8.527, 10.244], [4.957, 12.495, 12.59], [1.408, 9.409, 8.997], [12.741, 11.072, 5.87], [4.08, 8.659, 2.536], [1.097, 3.244, 1.114], [0.427, 12.367, 1.918], [8.465, 5.555, 10.87], [8.417, 10.203, 7.587], [11.514, 7.532, 7.468]]}}, "run_times": ["a learned potential's quench at 0.5 K/ps in LAMMPS, 4 melts to a run, 4 runs (400 atoms): 6,237 to 6,604 s each on 4 vCPUs (AMD EPYC).", "a learned potential's quench of 6 small cells in LAMMPS (78 atoms): 267 s on 4 vCPUs (AMD EPYC).", "r²SCAN-D3 relaxation, 6 runs (78 to 81 atoms): 95 to 190 s each on 16 vCPUs (AMD EPYC).", "r²SCAN-D3 single point, 6 runs (78 to 81 atoms): 13 to 15 s each on 16 vCPUs (AMD EPYC).", "HSE06 single point, 6 runs (78 to 81 atoms): 36 to 54 s each on 16 vCPUs (AMD EPYC)."]}